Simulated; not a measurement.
{"series": "Core-level shifts of the host's atoms around a guest on a site of Cd next to a vacancy of Cd in zinc-blende CdTe", "what_changes": "the guest and the charge, and with them at times the shape or the kind of site", "about": "These values are gathered from the members' own records, and the series may have further members that aren't given here. A pair of members is compared in the methods that have both. The methods disagree on it if two put it in opposite orders, each by more than any stated margin, and it's otherwise too close to tell if one is within that margin. Signs are counted likewise. A percentage is null where the mean size is within the margin. Agreement between methods doesn't show that they're right.", "quantities": [{"quantity": "the Te 3d shift of the defect's own Te, or else of the one whose bonds it changes most, or if our count of bonds finds none, of the one within 5.5 Å that has the largest initial-state shift, against its own site in the perfect crystal (or, if it's on none, the mean of the sites), in eV", "methods_and_checks": ["Each is a ΔSCF shift in VASP, with a whole core hole, on r²SCAN's structure in a cell of 216 sites, and is positive for a higher binding energy. A small v is a vacancy. This method missed its lab check: r²SCAN's shifts of hosts' atoms were a mean 56% off those measured for the same bonds at surfaces, at interfaces and in films, mostly too large at charged defects and too small at neutral ones, and its shifts of guests were 89% off. That of Si–H in silicon had the wrong sign, and no metal's line was checked."], "members": [{"member": "Ag_Cd–v_Cd(-1)", "note": "The Te is on or near a site of its own, 2.2 Å from the nearest part of the defect, and has 1 Te at 2.81 Å and 2 Cd at 2.88 Å. Another Te's initial-state shift in r²SCAN is the other way, -0.77 eV against this one's +0.32. With the hole the lowest empty level lies only 0.18 eV in r²SCAN and 0.15 eV in PBEsol above the highest filled one, at this k-point. So some charge may have fallen towards that hole, or another final state may lie close by, and this shift is less sure.", "r²SCAN": 0.25, "HSE06": 0.3, "PBEsol": 0.18}, {"member": "In_Cd–v_Cd(-1)", "note": "The Te is on or near a site of its own, 2.6 Å from the nearest part of the defect, and has 1 In at 2.77 Å and 2 Cd at 2.83 Å. Another Te's initial-state shift in r²SCAN is the other way, +0.16 eV against this one's -0.29.", "r²SCAN": -0.31, "HSE06": -0.32, "PBEsol": -0.29}, {"member": "Na_Cd–v_Cd(-1)", "note": "The Te is on or near a site of its own, 2.4 Å from the nearest part of the defect, and has 1 Te at 2.79 Å, 2 Cd at 2.91 Å and 1 Na at 3.08 Å. Another Te's initial-state shift in r²SCAN is the other way, -0.74 eV against this one's +0.32. With the hole the lowest empty level lies only 0.15 eV in r²SCAN and 0.11 eV in PBEsol above the highest filled one, at this k-point. So some charge may have fallen towards that hole, or another final state may lie close by, and this shift is less sure.", "r²SCAN": 0.32, "HSE06": 0.37, "PBEsol": 0.23}], "agreement": {"margin": 0.1, "all methods": {"on_each_member's_sign": {"agree": 3, "disagree": 0}, "on_each_pair's_order": {"agree": 2, "disagree": 0, "too_close_to_tell": 1}}, "HSE06 against r²SCAN": {"on_each_member's_sign": {"agree": 3, "disagree": 0}, "on_each_pair's_order": {"agree": 2, "disagree": 0, "too_close_to_tell": 1}, "mean_difference": 0.03, "mean_absolute_difference_as_percent_of_the_mean_size": 12.5, "mean_absolute_difference_in_changes_between_members_as_percent_of_their_mean_size": 9.5}, "PBEsol against r²SCAN": {"on_each_member's_sign": {"agree": 3, "disagree": 0}, "on_each_pair's_order": {"agree": 2, "disagree": 0, "too_close_to_tell": 1}, "mean_difference": -0.0467, "mean_absolute_difference_as_percent_of_the_mean_size": 20.5, "mean_absolute_difference_in_changes_between_members_as_percent_of_their_mean_size": 17.5}}}, {"quantity": "the Cd 3d shift of the defect's own Cd, or else of the one whose bonds it changes most, or if our count of bonds finds none, of the one within 5.5 Å that has the largest initial-state shift, against its own site in the perfect crystal (or, if it's on none, the mean of the sites), in eV", "methods_and_checks": ["Each is a ΔSCF shift in VASP, with a whole core hole, on r²SCAN's structure in a cell of 216 sites, and is positive for a higher binding energy. A small v is a vacancy. This method missed its lab check: r²SCAN's shifts of hosts' atoms were a mean 56% off those measured for the same bonds at surfaces, at interfaces and in films, mostly too large at charged defects and too small at neutral ones, and its shifts of guests were 89% off. That of Si–H in silicon had the wrong sign, and no metal's line was checked."], "members": [{"member": "Ag_Cd–v_Cd(-1)", "note": "The Cd is on or near a site of its own, 5.1 Å from the nearest part of the defect, and has 3 Te at 2.76 to 2.79 Å. Another Cd's initial-state shift in r²SCAN is the other way, -0.49 eV against this one's +0.25.", "r²SCAN": 0.31, "HSE06": 0.34, "PBEsol": 0.27}, {"member": "Na_Cd–v_Cd(-1)", "note": "The Cd is on or near a site of its own, 5.1 Å from the nearest part of the defect, and has 3 Te at 2.76 to 2.78 Å. Another Cd's initial-state shift in r²SCAN is the other way, -0.44 eV against this one's +0.29.", "r²SCAN": 0.36, "HSE06": 0.39, "PBEsol": 0.31}], "agreement": {"margin": 0.1, "all methods": {"on_each_member's_sign": {"agree": 2, "disagree": 0}, "on_each_pair's_order": {"agree": 0, "disagree": 0, "too_close_to_tell": 1}}, "HSE06 against r²SCAN": {"on_each_member's_sign": {"agree": 2, "disagree": 0}, "on_each_pair's_order": {"agree": 0, "disagree": 0, "too_close_to_tell": 1}, "mean_difference": 0.03, "mean_absolute_difference_as_percent_of_the_mean_size": 9.0, "mean_absolute_difference_in_changes_between_members_as_percent_of_their_mean_size": null}, "PBEsol against r²SCAN": {"on_each_member's_sign": {"agree": 2, "disagree": 0}, "on_each_pair's_order": {"agree": 0, "disagree": 0, "too_close_to_tell": 1}, "mean_difference": -0.045, "mean_absolute_difference_as_percent_of_the_mean_size": 13.4, "mean_absolute_difference_in_changes_between_members_as_percent_of_their_mean_size": null}}}]}